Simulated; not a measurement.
{"formula": "Li6Po2Se", "space_group": "I4/mmm", "property": "band gap", "method": {"name": "HSE06, without phonons or spin–orbit coupling, but for the values that name the coupling", "program": "dft", "known_error": "We have no test against measurement on compounds of Po or At, and in our tests on 56 of Tl, Pb or Bi, HSE06 without spin–orbit coupling missed the measured gap by 0.5 eV on average, and was usually too wide."}, "notes": ["The change that spin–orbit coupling makes to the gap is from HSE06 made self-consistent with it.", "In our tests on 16 gaps under 4 eV, HSE06 with the coupling was 0.2 eV narrower than measured on average, and it can be 1 eV narrower in an ionic crystal.", "The remaining notes are on the crystal's structure and ground state.", "Nearly all the compounds of Po from which the hull is built are copies of like elements' compounds, so a missing competing phase is likelier than usual."], "structure": {"cell": {"a": 4.557, "c": 19.591}, "sites": [["Li", "4d", 0, 0.5, 0.25], ["Li", "8g", 0, 0.5, 0.0746], ["Po", "4e", 0, 0, 0.3378], ["Se", "2a", 0, 0, 0]], "relaxed_in": "r²SCAN", "starting_structure": "a guess, made by putting other elements into another crystal's structure, with its cell estimated from like compounds, by learned potentials and a fit to DFT's volumes"}, "values": {"band_gap_eV": 2.8, "gap_type": "direct", "valence_top_at": "Γ", "conduction_bottom_at": "Γ", "least_direct_gap_eV": 2.8, "band_gap_with_spin_orbit_eV": 2.07, "least_direct_gap_with_spin_orbit_eV": 2.07}, "ground_state": {"method": "r²SCAN", "program": "dft", "energy_above_hull_meV_per_atom": 26, "band_gap_eV": 2.62, "band_gap_with_spin_orbit_eV": 1.95, "magnetic_order": "none"}, "run_times": {"this_property": ["HSE06 single point with band energies, 2 runs (9 atoms): 6 s (25 k-points, bands at 1 k-point) and 35 s (75 k-points, bands at 5 k-points) on 16 vCPUs (Intel Xeon).", "HSE06+SOC single point with band energies (9 atoms, 25 k-points, bands at 1 k-point): 72 s on 16 vCPUs (Intel Xeon).", "Together these used 30 vCPU-minutes."]}}